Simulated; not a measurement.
{"formula": "FrLiLa2O4", "space_group": "Cmcm", "property": "band gap", "method": {"name": "HSE06, without phonons or spin–orbit coupling, but for the values that name the coupling", "program": "dft", "known_error": "In our tests on crystals other than halides to which it gave 4 to 6 eV, HSE06 missed 14 measured band gaps by 0.4 eV on average, nearly always too narrow, and 28 edges of absorption by as much, either way."}, "notes": ["The change that spin–orbit coupling makes to the gap is from HSE06 made self-consistent with it.", "Coordinates of k are in the reciprocal axes of the conventional cell.", "The remaining notes are on the crystal's structure and ground state.", "Nearly all the compounds of Fr from which the hull is built are copies of like elements' compounds, so a missing competing phase is likelier than usual."], "values": {"band_gap_eV": 4.48, "gap_type": "indirect", "valence_top_at": "Γ", "conduction_bottom_at": "zone-boundary point k = (0, 1, 0)", "least_direct_gap_eV": 4.55, "least_direct_gap_at": "zone-boundary point k = (0, 1, 0)", "band_gap_with_spin_orbit_eV": 4.45, "gap_type_with_spin_orbit": "direct, or nearly so", "least_direct_gap_with_spin_orbit_eV": 4.45}, "structure": {"cell": {"a": 3.752, "b": 12.697, "c": 12.139}, "sites": [["Fr", "4c", 0, 0.0989, 0.25], ["Li", "4c", 0, 0.8153, 0.25], ["La", "8f", 0, 0.3661, 0.0568], ["O", "4a", 0, 0, 0], ["O", "4c", 0, 0.3854, 0.25], ["O", "8f", 0, 0.2442, 0.5986]], "relaxed_in": "r²SCAN", "starting_structure": "a guess, made by putting other elements into another crystal's structure, with its cell estimated from like compounds, by learned potentials and a fit to DFT's volumes"}, "ground_state": {"method": "r²SCAN", "program": "dft", "energy_above_hull_meV_per_atom": 0, "band_gap_eV": 3.59, "band_gap_with_spin_orbit_eV": 3.57, "magnetic_order": "none"}, "run_times": {"this_property": ["HSE06 single point with band energies (16 atoms, 24 k-points, bands at 3 k-points): 18 s on 16 vCPUs (Intel Xeon).", "HSE06 single point (16 atoms, 12 k-points): 6 s on 16 vCPUs (AMD EPYC).", "HSE06+SOC single point (16 atoms, 12 k-points): 5.4 min on 32 vCPUs (AMD EPYC).", "Together these used 3.0 vCPU-hours."]}}